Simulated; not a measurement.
{"formula": "La2CoPtGe4", "space_group": "Amm2", "property": "orbital make-up of the electronic states", "method": {"name": "r²SCAN, with Löwdin's projections of the states", "program": "our DFT code", "known_error": "In our tests on 61 crystals, our DFT code and VASP agreed within 0.05 eV on a centre and 1 point on a share nine times in ten, but another choice of orbitals often changes a share by 10 to 60% of itself, and typically moves a centre by 0.1 eV, or by 0.3 for an early metal's d and 0.7 for a metal's p."}, "notes": ["Our DFT code projects the states on free atoms' orbitals, made orthogonal by Löwdin's method, and our own script averages over energy, so counts and shares are approximate.", "A shell's centre is the mean energy of the middle 80% of its filled states, over all its element's atoms, and its marks are the means around their 10% and 90% points. Its count includes its share of the bonds, so a formally empty shell has one too.", "Energies are from the Fermi level, and states are counted down to −12 eV, or −17 for La 5d, Ge 4s and Ge 4p. A shell may have gaps between its marks, so its centre is a mean and needn't be a level. Weight in a distant band can pull a mark far out, and the centre too.", "Densities of states are of both spins, and are converged to about 5%, except beside narrow peaks and in dips. Those at the Fermi level are averaged over about 0.1 eV, so beside a steep edge they take in its tail.", "The rest of the states lies in shells that aren't named, such as most elements' outer s, or in no orbital, as between the atoms. Most metals' empty p shells aren't projected on, so their neighbours' counts and shares take in part of that weight.", "The d shell of La is wide enough to take in part of the neighbours' states, so its weight in the filled states and at the Fermi level can be too high.", "The f shell of La is empty in the free atom, so its count is mixed in from other states, and its weight in the filled states and at the Fermi level depends much on the projection.", "These states are calculated without spin–orbit coupling, which would split Pt 5d."], "caution": "The crystal's structure or ground state is in some doubt; see the notes after the results.", "values": {"filled_shells": {"La 5d": {"electrons_per_atom": 2.2, "centre_eV": -2.72, "lower_mark_eV": -8.5, "upper_mark_eV": -0.5}, "La 4f": {"electrons_per_atom": 0.2, "centre_eV": -1.83, "lower_mark_eV": -5.6, "upper_mark_eV": -0.3}, "Co 3d": {"electrons_per_atom": 7.9, "centre_eV": -1.78, "lower_mark_eV": -3.3, "upper_mark_eV": -0.6}, "Pt 5d": {"electrons_per_atom": 8.9, "centre_eV": -4.1, "lower_mark_eV": -6.0, "upper_mark_eV": -2.1}, "Ge 4s": {"electrons_per_atom": 1.4, "centre_eV": -8.85, "lower_mark_eV": -10.7, "upper_mark_eV": -3.8}, "Ge 4p": {"electrons_per_atom": 2.8, "centre_eV": -3.18, "lower_mark_eV": -6.9, "upper_mark_eV": -0.9}}, "states_at_the_fermi_level_per_eV_per_atom": 0.41, "mean_states_per_eV_per_atom_in_ranges_from_the_fermi_level": {"−1.5 to 0 eV": 0.67, "−0.3 to 0 eV": 0.37, "0 to 0.3 eV": 0.46, "0 to 1.5 eV": 0.41}, "shares_at_the_fermi_level_percent": {"Ge 4p": 30, "La 5d": 27, "Co 3d": 21, "Pt 5d": 5, "Ge 4s": 5, "La 4f": 5, "the rest": 6}, "states_at_the_fermi_level_per_eV_per_atom_of_its_element": {"La 5d": 0.45, "La 4f": 0.082, "Co 3d": 0.69, "Pt 5d": 0.18, "Ge 4s": 0.042, "Ge 4p": 0.25}}, "structure": {"cell": {"a": 4.318, "b": 4.365, "c": 17.198}, "sites": [["La", "2a", 0, 0, 0], ["La", "2b", 0.5, 0, 0.2164], ["Co", "2a", 0, 0, 0.7885], ["Pt", "2b", 0.5, 0, 0.428], ["Ge", "2a", 0, 0, 0.352], ["Ge", "2a", 0, 0, 0.6527], ["Ge", "2b", 0.5, 0, 0.5711], ["Ge", "2b", 0.5, 0, 0.8521]], "relaxed_in": "r²SCAN", "starting_structure": "a guess, made by putting other elements into another crystal's structure, and relaxing or resizing it with learned potentials"}, "ground_state": {"method": "r²SCAN", "program": "our DFT code", "energy_above_hull_meV_per_atom": 0, "magnetic_order": "antiferromagnetic"}, "notes_on_the_results": {"notes": ["Within 1.5 eV of the Fermi level the density of states, per eV and atom and averaged over about 0.1 eV, is highest (0.90) at −1.15 eV. Within 1.5 eV of the Fermi level it is lowest (0.32) at +0.95 eV.", "The remaining notes are on the crystal's structure and ground state.", "Only some starts reach its moments, and DFT often gives such a metal moments that the real one lacks, so this one's may not be real."]}, "run_times": {"this_property": ["Our DFT code, r²SCAN single point with density of states (16 atoms, 144 k-points, 968-point k-mesh for the density of states, spin-polarised): 5.1 min on 16 vCPUs (AMD EPYC)."]}}